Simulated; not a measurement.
{"formula": "Sr5Sb4", "space_group": "Cmce", "property": "effective masses", "method": {"name": "r²SCAN+rVV10 without spin–orbit coupling or phonons, as the bare bands' conductivity masses, averaged over each edge's carriers at 300 K", "program": "The DFT code and BoltzTraP2 26.3.1"}, "notes": ["A carrier's mass is the harmonic mean over directions.", "The distance to the next band is the least at one k-point, among the states within 0.1 eV of the edge.", "Coordinates of k are in the reciprocal axes of the conventional cell."], "caution": "Some of these results are doubtful; see the notes after them.", "structure": {"cell": {"a": 17.02, "b": 8.624, "c": 8.647}, "sites": [["Sr", "4a", 0, 0, 0], ["Sr", "16g", 0.1462, 0.1688, 0.3351], ["Sb", "8d", 0.1981, 0, 0], ["Sb", "8f", 0, 0.1181, 0.6184]], "relaxed_in": "r²SCAN+rVV10", "starting_structure": "a guess, made by putting other elements into a known structure and scaling its cell"}, "values": {"electron_mass_mₑ": 0.86, "electron_masses_by_direction_mₑ": {"along c": 0.52, "along b": 0.71, "along a": 6.9}, "electron_density_of_states_mass_mₑ": 3.6, "effective_density_of_conduction_states_at_300_K_per_cm3": 1.7e+20, "conduction_bottom_at": "near k = (0, 0, 0.46)", "distance_to_the_next_conduction_band_eV": 0.0, "hole_mass_mₑ": 0.68, "hole_masses_by_direction_mₑ": {"along c": 0.37, "along b": 0.64, "along a": 6.0}, "hole_density_of_states_mass_mₑ": 1.0, "effective_density_of_valence_states_at_300_K_per_cm3": 2.5e+19, "valence_top_at": "zone-boundary point k = (1, 0, 0)", "distance_to_the_next_valence_band_eV": 0.31}, "ground_state": {"method": "r²SCAN+rVV10", "program": "dft", "energy_above_hull_meV_per_atom": 0, "magnetic_order": "none"}, "notes_on_the_results": {"notes": ["The gap of these bands, 0.29 eV, is well under HSE06's with spin–orbit coupling, 0.55, so their edges may be other states than the real ones, or have other shapes.", "The remaining notes are on the crystal's structure and ground state.", "The crystal's relaxation began in space group Pnma with 36 atoms in the primitive cell, and ended within 0.03 Å of the higher symmetry of space group Cmce.", "In r²SCAN+rVV10, a gap as narrow as this crystal's is often half the real one, or less."], "on_the_method": {"known_error": "These bands' gap is far from HSE06's, which our tests don't cover, and a light band's mass can then be off by a factor of two or more."}}, "run_times": {"this_property": ["r²SCAN+rVV10 single point with band energies, 6 runs (18 atoms, 36 k-points): from 23 s (bands at 24 k-points) to 1.9 min (bands at 320 k-points) on 16 vCPUs, summing to 5.0 min.", "r²SCAN+rVV10 single point with band energies (18 atoms, 36 k-points, bands at 1 k-point): 34 s on 4 vCPUs (Intel Xeon).", "BoltzTraP2, band interpolation and Boltzmann transport (18 atoms, 5 bands, 651 irreducible k-points): 8 s on 4 vCPUs (Intel Xeon).", "Together these used 83 vCPU-minutes."]}}